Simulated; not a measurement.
{"reaction": "ZrF4 + HCOOH → Zr(HCOO)F3 + HF", "what": "Protolysis in the gas: the HCOO of HCOOH takes the place of F on Zr, and that leaves with its H.", "abbreviations": {"HCOO": "formate"}, "about": "One reaction of two uncharged molecules in the gas. The first is a precursor for atomic layer or chemical vapour deposition, a fragment of one or the product of its earlier exchanges, and the other a co-reactant, etchant, by-product or radical that it may meet. Such reactions run where doses overlap, and are only analogues of those on a surface. The reaction was listed by rule, so the same pair may react faster in another way, and its molecules may never have been made. Each is taken as a monomer, though some, such as BH3 and many of Al's, dimerise. Formulas show which atoms are joined, and no multiple bonds.", "method": {"program": "PySCF 2.15.1, in Gaussian basis sets with density fitting. Elements beyond Kr have scalar-relativistic core potentials, and lighter ones no relativity.", "search": "The learned potential OrbMol-v2 searched each molecule's shapes, conformers and spins. It sought the path from random guesses with the bonds half made, and by drawing the free molecules together, and followed each saddle down on both sides. Isomers of one complex are taken to interconvert freely.", "structures": "The lowest few forms of each molecule and the lowest path's saddles were relaxed in ωB97X-D3(BJ), in def2-TZVP with def2-SVP on C and H. So were that path's intermediates, and the reactants' complex and the deepest one where the potential binds them by over 34 kJ/mol, in one whole spin. That functional also gave the harmonic vibrations (by finite differences), the dipoles, the Mayer bond orders and the Hirshfeld charges, whose free atoms are spherical, spin-restricted Hartree–Fock ones.", "energies": "Single points on those structures in def2-TZVPD, with no counterpoise correction. ωB97M-V is the main method, and each molecule has the spin that is lowest in it. Open shells are unrestricted, and so is a singlet saddle, pair's complex or molecule with a partly filled d shell, where ωB97X-D3(BJ) finds that lower. Those states were tested for stability only in that functional, from which the others start. The d⁰ molecules of Cr, Ru and Os were tested too, unless a doubt says otherwise, but are taken as open shells only where all four functionals prefer that by 8 kJ/mol or more, since exact exchange favours it. Other singlet molecules are restricted and untested. r²SCAN has no exact exchange, and usually puts barriers too low. Spin–orbit coupling is left out, but for the levels of free O, OH and halogen atoms, which are from separate first-order PBE0 runs in our DFT code.", "CCSD(T)": "On restricted Hartree–Fock orbitals with a frozen core, in def2-TZVPP, plus MP2's change on going to def2-QZVPP. It isn't extrapolated to a complete basis. Transition metals' outer s and p shells, and the d shells of Ga to Br and In to I, are correlated in these valence bases with no counterpoise correction, which overbinds their saddles and complexes (by up to 26 kJ/mol, or 39%, in a few tests in MP2).", "thermal_terms": "Ideal gases at 1 bar, of rigid rotors with unscaled harmonic vibrations, each in one conformer. The entropy of modes under about 100 cm⁻¹ is damped by Grimme's formula. All the methods share these terms.", "rates": "Transition-state theory from the free reactants over each saddle, with Eckart's tunnelling. That is in series with their meeting, as hard spheres 5 Å across, and with the products' parting, by detailed balance with such a meeting (or for a single product, with its falling apart at kT/h). They're forward rates, in the limit of high pressure, with any complex in a steady state. An error of 10 kJ/mol changes one eightfold at 300 °C. The shared entropies' error can be tenfold too, and isn't in the spread."}, "known_errors": ["Against measurements on small molecules, ωB97M-V missed three of our five marks. Its reaction enthalpies are off by 7 kJ/mol on average (8%) in 27 cases with no transition metal, which passed, and by 20 (24%) in 14 with one, which missed. Its 16 rates of abstraction are off threefold on average, which passed. Its 12 other rates are off twentyfold, and their changes between like cases by 106%, which missed. The worst are its only two of transition metals: Ti(NMe2)4 with NH3 is ten million times too slow, for no known reason, and Fe(CO)4 with H2, which changes spin, 20,000 times too fast. Its 20 activation energies are off by 7 kJ/mol (42%), which missed. In that order CCSD(T), which lacks that Ti case, is off by 6%, 16%, elevenfold, eightfold and 21%. Four more cases have no calculated rate. Nearly all the rates are of silanes and germanes, and none is of Mo, W, Ru, Rh or Ir, nor of an exchange between centres, a silylation, an addition to an oxo or a transfer of O.", "In 47 random cases with a rate, most of them small, a separate search from other random starts gave one over ten times higher in 1 (2%), by 300,000 times, and over ten times lower in 2.", "DFT refines only the potential's lowest saddle for a stage, unless that fails. "], "molecules": {"ZrF4": {"spin": "singlet", "reacting_bonds": ["Zr–F 1.90 Å, order 0.92"], "charges_e": ["Zr +1.06"], "dipole_D": 0.01, "symmetry_number": 12}, "HCOOH": {"spin": "singlet", "reacting_bonds": ["H–O 0.97 Å, order 0.95"], "dipole_D": 1.52, "symmetry_number": 1}, "Zr(HCOO)F3": {"spin": "singlet", "reacting_bonds": ["Zr–O 2.18 Å, order 0.53; summed over that group's 2 donor atoms, 0.97"], "charges_e": ["Zr +0.96"], "dipole_D": 2.9, "symmetry_number": 1}, "HF": {"spin": "singlet", "reacting_bonds": ["H–F 0.93 Å, order 0.97"], "dipole_D": 1.9, "symmetry_number": 1}}, "reaction_enthalpy_at_298_K_kJ_mol": {"ωB97M-V": 15.0, "PW6B95-D3(BJ)": 17.0, "PBE0-D3(BJ)": 18.1, "r²SCAN-D4": 18.3, "CCSD(T)": 5.1, "range": "13.2 kJ/mol, 90% of their mean size", "signs": "agree"}, "of_which_zero_point_kJ_mol": -7.0, "reaction_entropy_at_298_K_J_mol_K": -9.3, "ωB97M-V_reaction_free_energy_at_1_bar_kJ_mol": {"100 °C": 18.9, "200 °C": 20.1, "300 °C": 21.3, "400 °C": 22.4}, "paths": [{"whole_spin": "singlet", "tries": 192, "path": "The lowest found. A lower one may exist.", "stages": [{"saddle_between": "the reactants' complex and the products' complex, by descents in DFT", "imaginary_mode_cm-1": "144i", "enthalpy_over_the_free_reactants_at_298_K_kJ_mol": {"ωB97M-V": -13.7, "PW6B95-D3(BJ)": -7.7, "PBE0-D3(BJ)": -8.4, "r²SCAN-D4": -17.5, "CCSD(T)": -18.9, "range": "11.2 kJ/mol, 85% of their mean size", "signs": "agree"}, "of_which_zero_point_kJ_mol": 0.6, "entropy_at_298_K_J_mol_K": -157.1, "parting": ["Zr–F 2.34 Å, order 0.28", "H–O 1.55 Å, order 0.14"], "forming": ["Zr–O 2.16 Å, order 0.53; summed over that group's 2 donor atoms, 0.73", "H–F 0.99 Å, order 0.79"], "charge_on_the_first_reactants_atoms_e": -0.01, "structure_Å": "Zr 0.00 0.00 0.00; F -0.68 -1.77 0.14; F -2.23 0.54 0.42; F 1.71 -0.40 -0.70; F 0.38 0.71 1.71; O -0.22 1.61 -1.43; C -1.13 1.21 -2.23; H -1.26 1.75 -3.19; O -1.84 0.22 -1.96; H -2.42 0.36 -0.53"}], "lowest_complexes_found": [{"what": "the reactants' complex", "enthalpy_over_the_free_reactants_at_298_K_kJ_mol": {"ωB97M-V": -91.2, "PW6B95-D3(BJ)": -85.3, "PBE0-D3(BJ)": -86.2, "r²SCAN-D4": -91.5, "range": "6.2 kJ/mol, 7% of their mean size", "signs": "agree"}, "entropy_at_298_K_J_mol_K": -152.1, "parting": ["Zr–F 1.98 Å, order 0.67", "H–O 1.00 Å, order 0.88"], "forming": ["Zr–O 2.32 Å, order 0.28", "H–F 1.64 Å, order 0.10"], "charge_on_the_first_reactants_atoms_e": -0.17}]}], "rates": {"°C": [100, 200, 300, 400], "log10_rate_constant_cm3_per_molecule_and_s": {"ωB97M-V": [-12.8, -13.0, -13.1, -13.2], "PW6B95-D3(BJ)": [-13.6, -13.7, -13.7, -13.7], "PBE0-D3(BJ)": [-13.5, -13.6, -13.6, -13.6], "r²SCAN-D4": [-12.6, -12.7, -12.8, -12.9], "CCSD(T)": [-12.0, -12.4, -12.7, -12.8], "range": [1.6, 1.3, 1.0, 0.9]}, "ωB97M-V_log10_chance_per_collision": [-3.4, -3.6, -3.8, -3.9], "ωB97M-V_limited_at_300_°C_by": "a saddle", "ωB97M-V_tunnelling_factor_at_the_highest_saddle": [1.0, 1.0, 1.0, 1.0]}, "doubts": ["Some of these results are doubtful; see the notes after them."], "notes_on_the_results": {"doubts": ["Its highest saddle lies below the free reactants in electronic energy, where transition-state theory overstates the rate. No barrier was sought on the way into the complex before it."]}, "run_times": ["search over shapes, conformers and spins, with the learned potential OrbMol-v2, 4 runs (2 to 8 atoms): 12 to 22 s each on 4 vCPUs (AMD EPYC).", "ωB97X-D3(BJ) relaxations and vibrations, and single points in four functionals, in PySCF, 2 runs (5 to 8 atoms): 78 to 280 s each on 8 vCPUs (AMD EPYC).", "ωB97X-D3(BJ) relaxations and vibrations, and single points in four functionals, in PySCF, 2 runs (2 to 5 atoms): 10 to 63 s each on 4 vCPUs (AMD EPYC).", "search for a reaction's path, with the learned potential OrbMol-v2, 2 runs (10 atoms): 220 to 328 s each on 16 vCPUs (AMD EPYC).", "ωB97X-D3(BJ) saddle search and vibrations, and single points in four functionals, in PySCF (10 atoms): 2,007 s on 8 vCPUs (Intel Xeon).", "ωB97X-D3(BJ) relaxation of a complex, its vibrations, and single points in four functionals, in PySCF (10 atoms): 664 s on 8 vCPUs (Intel Xeon).", "CCSD(T) in a triple-zeta basis, and MP2 in that and a quadruple-zeta one, in PySCF, 2 runs (8 to 10 atoms): 667 to 1,131 s each on 16 vCPUs (AMD EPYC).", "CCSD(T) in a triple-zeta basis, and MP2 in that and a quadruple-zeta one, in PySCF (5 atoms): 151 s on 8 vCPUs (AMD EPYC).", "CCSD(T) in a triple-zeta basis, and MP2 in that and a quadruple-zeta one, in PySCF, 2 runs (2 to 5 atoms): 4 to 26 s each on 4 vCPUs (AMD EPYC)."]}